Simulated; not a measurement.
{"formula": "V2Se3", "space_group": "P-1", "property": "magnetic ordering temperature, exchange couplings and magnons", "method": {"name": "r²SCAN fit to collinear orders' energies, with a classical Monte Carlo", "program": "The DFT code and UppASD 6.0.2", "known_error": "On insulators in our tests, it came within a quarter of the measured ordering temperature for 8 of 17, and was mostly too high."}, "notes": ["The Curie–Weiss temperature is much rougher than an ordering temperature, and can have the wrong sign where couplings compete.", "A coupling's neighbours are the number of such pairs that an atom of its first site has, on average.", "An element's sites are numbered as they come in the structure.", "The remaining notes are on the crystal's structure and ground state.", "r²SCAN can choose the wrong magnetic order, or give one to a crystal that really has none."], "caution": "The crystal's structure or ground state is in some doubt; see the notes after the results.", "structure": {"cell": {"a": 6.916, "b": 7.253, "c": 8.651, "alpha": 90.57, "beta": 104.54, "gamma": 104.71}, "sites": [["V", "2i", 0.0155, 0.2458, 0.0314], ["V", "2i", 0.3016, 0.5485, 0.3259], ["V", "2i", 0.3208, 0.1095, 0.3156], ["V", "2i", 0.3368, 0.3237, 0.8214], ["Se", "2i", 0.033, 0.2515, 0.3186], ["Se", "2i", 0.0572, 0.7703, 0.2811], ["Se", "2i", 0.2738, 0.5675, 0.0252], ["Se", "2i", 0.2783, 0.0674, 0.0203], ["Se", "2i", 0.3884, 0.5906, 0.6355], ["Se", "2i", 0.4241, 0.1147, 0.6292]], "relaxed_in": "r²SCAN", "starting_structure": "a guess, made by putting other elements into another crystal's structure, and relaxing or resizing it with learned potentials"}, "values": {"curie_temperature_K": 332, "mean_field_temperature_K": 729, "curie_weiss_temperature_K": 686, "model_keeps_the_order": true, "magnon_bandwidth_meV": 349, "spin_wave_stiffness_meV_Å2": 237, "exchange_stiffness_pJ_per_m": 3.8, "mean_spins_with_what_they_induce_μB": {"V1": 1.9, "V2": 2.0, "V3": 1.8, "V4": 2.2}, "chief_couplings": [{"pair": "V2–V4", "distance_Å": 3.03, "neighbours": 1, "J_meV": 29.7}, {"pair": "V2–V4", "distance_Å": 4.57, "neighbours": 1, "J_meV": 7.3}, {"pair": "V2–V4", "distance_Å": 4.61, "neighbours": 1, "J_meV": 6.6}, {"pair": "V1–V4", "distance_Å": 3.16, "neighbours": 1, "J_meV": 22.8}, {"pair": "V1–V4", "distance_Å": 4.6, "neighbours": 1, "J_meV": 5.2}, {"pair": "V1–V4", "distance_Å": 4.63, "neighbours": 1, "J_meV": 3.6}, {"pair": "V1–V4", "distance_Å": 4.76, "neighbours": 1, "J_meV": 5.4}, {"pair": "V1–V4", "distance_Å": 4.76, "neighbours": 1, "J_meV": 3.0}, {"pair": "V1–V4", "distance_Å": 7.04, "neighbours": 1, "J_meV": 1.8}, {"pair": "V1–V3", "distance_Å": 3.16, "neighbours": 1, "J_meV": 87.8}, {"pair": "V1–V3", "distance_Å": 5.8, "neighbours": 1, "J_meV": 4.6}, {"pair": "V1–V3", "distance_Å": 6.21, "neighbours": 1, "J_meV": 2.6}, {"pair": "V1–V3", "distance_Å": 7.1, "neighbours": 1, "J_meV": 2.6}, {"pair": "V1–V3", "distance_Å": 7.27, "neighbours": 1, "J_meV": 1.9}, {"pair": "V1–V2", "distance_Å": 3.22, "neighbours": 1, "J_meV": 48.9}, {"pair": "V1–V2", "distance_Å": 3.87, "neighbours": 1, "J_meV": 2.4}, {"pair": "V1–V2", "distance_Å": 6.11, "neighbours": 1, "J_meV": 2.6}, {"pair": "V1–V2", "distance_Å": 6.16, "neighbours": 1, "J_meV": -5.6}, {"pair": "V1–V2", "distance_Å": 6.21, "neighbours": 1, "J_meV": 4.1}, {"pair": "V1–V2", "distance_Å": 7.1, "neighbours": 1, "J_meV": 1.6}, {"pair": "V2–V3", "distance_Å": 3.22, "neighbours": 1, "J_meV": 84.9}, {"pair": "V2–V3", "distance_Å": 3.88, "neighbours": 1, "J_meV": 6.6}, {"pair": "V2–V3", "distance_Å": 4.04, "neighbours": 1, "J_meV": 4.4}, {"pair": "V2–V3", "distance_Å": 6.7, "neighbours": 1, "J_meV": -3.2}, {"pair": "V2–V3", "distance_Å": 6.93, "neighbours": 1, "J_meV": -3.7}, {"pair": "V2–V3", "distance_Å": 7.01, "neighbours": 1, "J_meV": 3.2}, {"pair": "V2–V3", "distance_Å": 7.01, "neighbours": 1, "J_meV": 1.7}, {"pair": "V1–V1", "distance_Å": 3.55, "neighbours": 1, "J_meV": -10.4}, {"pair": "V1–V1", "distance_Å": 6.94, "neighbours": 1, "J_meV": 4.4}, {"pair": "V2–V2", "distance_Å": 3.74, "neighbours": 1, "J_meV": 7.7}, {"pair": "V2–V2", "distance_Å": 6.77, "neighbours": 1, "J_meV": 2.7}, {"pair": "V2–V2", "distance_Å": 6.96, "neighbours": 1, "J_meV": -7.7}, {"pair": "V3–V4", "distance_Å": 4.53, "neighbours": 1, "J_meV": 15.5}, {"pair": "V3–V4", "distance_Å": 4.59, "neighbours": 2, "J_meV": 5.2}, {"pair": "V3–V4", "distance_Å": 4.69, "neighbours": 1, "J_meV": 5.0}, {"pair": "V3–V4", "distance_Å": 4.69, "neighbours": 1, "J_meV": 3.0}, {"pair": "V3–V3", "distance_Å": 6.08, "neighbours": 1, "J_meV": -6.9}, {"pair": "V4–V4", "distance_Å": 6.8, "neighbours": 1, "J_meV": 8.3}]}, "ground_state": {"method": "r²SCAN", "program": "dft", "energy_above_hull_meV_per_atom": 4, "magnetic_order": "ferromagnetic"}, "notes_on_the_results": {"notes": ["The couplings are from the energies of collinear orders, with the relaxed crystal held. 174 runs were made, in cells of up to 40 atoms, of which 21 are left out, for moments that changed their sizes or directions. The k-meshes have 50 to 120 points.", "They are fitted to E = −Σ J e·e over pairs of unit vectors, so a positive J favours parallel spins. There are 88 couplings, out to 7.3 Å, which take in those of longer bonds. Of the couplings, 49 are too small to tell from none, and taken as none. The fit misses the energies by 1.7 meV per spin, where those energies span 140 meV per spin. So large a misfit could hide weak couplings that matter, so the results are rough. In this method it is a metal, whose couplings can reach much further than these cells show, so the fit is rougher than an insulator's.", "All of one atom's couplings add up to: V1 +189, V2 +194, V3 +221, V4 +128 meV.", "In the model this order is stable against every small turn, so no spiral, canting or other order lies lower.", "The magnons are from linear spin-wave theory without anisotropy. Their stiffness is the geometric mean of three principal values that run from 170 to 300 meV Å². The higher magnons would be broadened by the electrons' spin flips.", "With the same couplings, quantum spins that all had one S would have mean-field and Curie–Weiss temperatures (S + 1)/S times as large as these classical ones. But the model's moments differ in size, and if the real spins do too, no such factor holds.", "The remaining notes are on the crystal's structure and ground state.", "Calculated moments can open a gap as narrow as this crystal's in one that is really a metal, as r²SCAN's do in TaSe₂, though a real gap may also be wider."]}, "run_times": {"this_property": ["r²SCAN single point, 174 runs (spin-polarised): from 45 s (20 atoms, 120 k-points) to 31 min (40 atoms, 60 k-points) on 16 vCPUs, summing to 8.5 h.", "UppASD, classical Heisenberg Monte Carlo temperature scan with the model's ground state and spin waves (8 spins and 71 couplings per cell, supercells of some thousands of spins): 29 s on 16 vCPUs (AMD EPYC).", "Together these used 136 vCPU-hours."]}}